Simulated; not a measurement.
{"material": "P6/mmm TaB₂(10-11) on Fm-3m Na₂O(110)", "family": "metals on semiconductors and insulators", "design": {"substrate": "Na2O", "film": "TaB2", "fit": 1}, "method": "One abrupt interface between two stoichiometric slabs in vacuum, at 0 K, with the film strained to the substrate. Indices are on the axes of each space group's standard setting. Each crystal was relaxed beforehand in r²SCAN+rVV10 in VASP. The learned potential PET-MAD ranked its faces and endings, and with D3 chose the arrangement, and but for magnetic metals and some other magnets set the film's thinning and inner displacements and each slab's far face, which DFT holds as they are. r²SCAN+rVV10 in our DFT code (PAW, 480 eV, dipole correction) relaxed up to 6 Å on each side of the interface, and the same atoms of each slab alone, for up to three pairs of endings. The values are those of the pair with the highest work of separation less the cost of its two cuts, which is the potential's less what the bare slabs gain in DFT. Band edges are those of the unstrained bulk crystals in HSE06, plus any spin–orbit shift from r²SCAN in VASP, lined up by the atoms' potentials in each slab's middle, and followed to the interface along any field there.", "check_against_measurements": {"summary": "The barriers were compared with published measurements on 249 pairs, whatever face was measured and with a pair's two barriers related by its measured gap, and were 0.45 eV off for electrons and 0.53 for holes (root mean square), with the largest misses on wide gaps. Their differences between two substrates under one metal beat predicting none, though for electrons only narrowly without the gaps of over 5 eV, but those between two metals on one substrate didn't: they were 0.44 eV off against 0.38, though 70% of those measured at 0.2 eV or more had the right sign. The works were compared with those of 62 pairs, mostly from liquid drops on ceramics or glass and then raised by 28% (the median by which the solid metals' calculated surface energies exceed their liquids' measured surface tensions), and were 0.76 J/m² too high on average, most of all on nitrides, SiC and diamond, and their differences were worse than predicting none (1.04 against 0.54 J/m²). The dipole is unchecked. Where two metals' barriers were calculated to differ by 0.65 eV or more, the measured difference was typically a third of that, so a ranking of metals is the calculation's, and may not hold in real contacts. The 25 electron barriers that were calculated at 0.6 eV or less, with 1.5 eV or more for holes, were 0.5 eV too low on average. About a fifth of the library was added after this comparison: most of its magnets, ordered alloys and semimetals, every crystal of over 24 atoms, and those with Pr, Nd or a noble gas. Eleven electron barriers with those metals, seven of them Cr's, were then 0.77 eV off, or 0.43 without Cr on BN, which was 2.2 eV too low. Three more were stopped unfinished.", "properties": {"electron barrier": {"bar": "missed, with an error in a change of substrate of 0.63 eV, against a bar of 0.40 and 1.31 for predicting no change", "least_change_taken_as_resolved": "0.65 eV"}, "hole barrier": {"bar": "missed, with an error in a change of substrate of 0.80 eV, against a bar of 0.40 and 1.71 for predicting no change", "least_change_taken_as_resolved": "0.8 eV"}}, "failed": {"a barrier's change between two metals on one substrate": "an error of 0.44 eV, against a bar of 0.40 and 0.38 for predicting no change", "work of separation": "an error in a change of 1.04 J/m², against a bar of 0.45 and 0.54 for predicting no change"}}, "known_limit": "Against measurements of liquid metals on crystals with a gap, this method's works of separation did worse than predicting no change. They are those of ideal, clean faces, and can be many times the measured ones, above all on diamond, SiC and nitrides. Our DFT code often warns that a k-mesh, which is shifted off Γ, lacks the crystal's symmetry. For 107 bulk crystals with that warning, the HSE06 gaps were within 0.1 eV of VASP's. Its effect on the slabs is untested.", "warnings": ["Nothing tests how far the two crystals would react in time, or whether this interface could be grown. Other faces, endings or oxygen contents can give very different values."], "caution": "Some of these results are doubtful; see the notes after them.", "substrate": {"formula": "Na2O", "space_group": "Fm-3m", "lattice_lengths_A": [5.461, 5.461, 5.461], "face": "(110)", "cells_in_the_ending": 1, "outer_planes_before_relaxing": "Na₂O, Na₂O at 1.9 Å", "on_the_relaxed_bare_face": "each element's outermost atom lies at a depth of 0.0 Å for Na and 0.2 Å for O", "hse06_gap_eV": 3.59, "r2scan_rvv10_gap_without_spin_orbit_coupling_eV": 2.64, "spin_orbit_coupling_included": false, "bare_ionisation_energy_eV": 4.78, "bare_electron_affinity_eV": 1.19}, "film": {"formula": "TaB2", "space_group": "P6/mmm", "lattice_lengths_A": [3.082, 3.082, 3.31], "face": "(10-11)", "cells_in_the_ending": 1, "outer_planes_before_relaxing": "B, Ta at 0.3 Å, B at 0.7 Å, B at 2.1 Å", "on_the_relaxed_bare_face": "each element's outermost atom lies at a depth of 0.0 Å for B and 0.4 Å for Ta", "note": "The lattice lengths are the unstrained crystal's, and the bare levels the strained film's.", "bare_work_function_eV": 4.56}, "fit": "6 cells of TaB₂(10-11) on 4 of Na₂O(110), with [1-210] along [1-1-1], in 84.4 Å² and 228 atoms; the film is strained by +4.9% and +2.3% in the plane and −0.9% along its normal", "values": {"electron_barrier_eV": 0.31, "hole_barrier_eV": 3.28, "work_of_separation_J_per_m2": 1.24, "shortest_distance_across_A": 1.9, "interface_dipole_eV": 3.05}, "standard_errors": {}, "definitions": {"electron_barrier_eV": "The substrate's conduction edge less the Fermi level.", "hole_barrier_eV": "The Fermi level less the substrate's valence edge.", "work_of_separation_J_per_m2": "The energy to part the interface into two relaxed slabs, with the film still strained.", "shortest_distance_across_A": "The shortest distance between an atom of the substrate and one of the film.", "interface_dipole_eV": "How far joining raises the film's levels against the substrate's, from where a common vacuum level puts them."}, "search": ["the learned potential PET-MAD, with D3's dispersion, relaxed 32 placings, and has a work of separation of 1.72 J/m² for this one", "Na₂O ends, before relaxing and in one cell of its face, in Na₂O, Na₂O at 1.9 Å", "TaB₂ ends, before relaxing and in one cell of its face, in B, Ta at 0.3 Å, B at 0.7 Å, B at 2.1 Å"], "other_endings": [], "bonding": "shortest distance across 1.90 Å (Ta–O, the film's atom first); contacts within 1.17 times their covalent radii and 0.7 Å of both atoms' shortest: Ta–O 3.6 per nm² at 1.90–2.03 Å, B–Na 17.8 per nm² at 2.52–2.92 Å, Ta–Na 5.9 per nm² at 3.00–3.90 Å", "structure": {"cell_A": [[7.723, 5.461, 0.0], [-7.723, 5.461, 0.0], [0.0, 0.0, 44.8]], "symbols": "Na Na O Na Na O Na Na O Na Na O Na Na O Na Na O Na Na O Na Na O Na Na O Na Na O Na Na O Na Na O Na Na O Na Na O Na Na O Na Na O Na Na O Na Na O Na Na O Na Na O Na Na O Na Na O Na Na O Na Na O Na Na O Na Na O Na Na O Na Na O Na Na O Na Na O Na Na O Na Na O Na Na O Na Na O Na Na O Na Na O Na Na O Na Na O Na Na O Na Na O B Ta B B Ta B B Ta B B Ta B B Ta B B Ta B B Ta B B Ta B B Ta B B Ta B B Ta B B Ta B B Ta B B Ta B B Ta B B Ta B B Ta B B Ta B B Ta B B Ta B B Ta B B Ta B B Ta B B Ta B B Ta B B Ta B B Ta B B Ta B B Ta B B Ta B B Ta B B Ta B B Ta B B Ta B B Ta B B Ta B", "substrate_atoms": 120, "positions_from_the_learned_potential_A": [[3.86, 3.99, 7.08], [-3.86, 6.93, 7.08], [-1.93, 8.19, 7.24], [-1.93, 6.82, 9.06], [5.79, 4.1, 9.06], [-3.86, 5.46, 8.97], [3.86, 4.09, 10.97], [-3.86, 6.83, 10.97], [-1.93, 8.19, 10.99], [-1.93, 6.83, 12.89], [-1.93, 9.56, 12.89], [-3.86, 5.46, 12.89], [3.86, 4.1, 14.82], [-3.86, 6.83, 14.82], [-1.93, 8.19, 14.82], [-1.93, 6.83, 16.75], [5.79, 4.1, 16.75], [-3.86, 5.46, 16.75], [3.86, 4.1, 18.68], [-3.86, 6.83, 18.68], [-1.93, 8.19, 18.68], [-2.17, 6.79, 20.74], [-1.87, 9.5, 20.62], [-3.9, 5.38, 20.63], [3.81, 4.11, 22.25], [-4.15, 7.01, 23.45], [-1.97, 8.13, 22.67], [-0.84, 7.37, 24.76], [5.39, 4.13, 24.39], [-5.5, 5.99, 25.07], [0.0, 3.99, 7.08], [0.0, 1.46, 7.08], [1.93, 2.73, 7.24], [-5.79, 6.82, 9.06], [1.93, 4.1, 9.06], [0.0, 10.92, 8.97], [-0.0, 4.09, 10.97], [0.0, 1.37, 10.97], [1.93, 2.73, 10.99], [1.93, 1.37, 12.89], [1.93, 4.1, 12.89], [0.0, 0.0, 12.89], [-0.0, 4.1, 14.82], [0.0, 1.37, 14.82], [1.93, 2.73, 14.82], [1.93, 1.37, 16.75], [1.93, 4.1, 16.75], [0.0, 0.0, 16.75], [0.0, 4.1, 18.68], [-0.0, 1.37, 18.68], [1.93, 2.73, 18.68], [-5.64, 6.84, 20.72], [1.88, 4.1, 20.53], [-0.02, 0.03, 20.71], [0.22, 4.42, 22.68], [-0.09, 1.76, 22.18], [1.87, 2.85, 22.62], [0.81, 2.3, 24.7], [2.64, 4.14, 24.68], [-0.29, 9.64, 25.08], [0.0, 9.45, 7.08], [0.0, 6.93, 7.08], [1.93, 8.19, 7.24], [1.93, 6.82, 9.06], [-5.79, 4.1, 9.06], [0.0, 5.46, 8.97], [-0.0, 9.55, 10.97], [0.0, 6.83, 10.97], [1.93, 8.19, 10.99], [1.93, 6.83, 12.89], [1.93, 9.56, 12.89], [0.0, 5.46, 12.89], [-0.0, 9.56, 14.82], [0.0, 6.83, 14.82], [1.93, 8.19, 14.82], [1.93, 6.83, 16.75], [-5.79, 4.1, 16.75], [0.0, 5.46, 16.75], [-0.0, 9.56, 18.68], [0.0, 6.83, 18.68], [1.93, 8.19, 18.68], [2.0, 6.8, 20.52], [1.89, 9.58, 20.59], [0.02, 5.51, 20.65], [0.05, 9.79, 22.78], [-0.01, 7.23, 22.06], [1.91, 8.29, 22.59], [2.1, 6.68, 24.26], [1.91, 9.29, 24.77], [0.58, 5.1, 24.95], [-3.86, 3.99, 7.08], [3.86, 6.93, 7.08], [-1.93, 2.73, 7.24], [5.79, 6.82, 9.06], [-1.93, 4.1, 9.06], [3.86, 5.46, 8.97], [-3.86, 4.09, 10.97], [3.86, 6.83, 10.97], [-1.93, 2.73, 10.99], [-1.93, 1.37, 12.89], [-1.93, 4.1, 12.89], [3.86, 5.46, 12.89], [-3.86, 4.1, 14.82], [3.86, 6.83, 14.82], [-1.93, 2.73, 14.82], [5.79, 6.83, 16.75], [-1.93, 4.1, 16.75], [3.86, 5.46, 16.75], [-3.86, 4.1, 18.68], [3.86, 6.83, 18.68], [-1.93, 2.73, 18.68], [5.78, 6.68, 20.37], [-1.88, 4.12, 20.65], [3.88, 5.48, 20.49], [-3.92, 4.17, 22.51], [4.0, 7.02, 22.27], [-1.86, 3.04, 22.78], [5.39, 7.01, 24.68], [-1.73, 4.49, 24.58], [3.95, 5.62, 23.86], [-4.56, 4.51, 37.72], [-6.92, 5.12, 37.34], [2.26, 8.51, 37.4], [2.94, 7.56, 35.73], [-4.59, 4.56, 35.36], [-3.14, 2.5, 35.04], [1.41, 9.72, 33.67], [2.87, 7.66, 33.33], [-4.69, 4.7, 32.98], [-4.02, 3.74, 31.61], [1.3, 9.88, 31.25], [2.75, 7.82, 30.93], [-5.59, 5.94, 29.51], [-4.12, 3.87, 29.26], [1.2, 10.04, 28.78], [1.91, 9.04, 27.39], [-5.6, 6.12, 26.94], [-4.13, 3.92, 26.9], [-0.7, 1.78, 37.72], [-3.06, 2.38, 37.34], [6.13, 5.78, 37.4], [6.8, 4.83, 35.73], [-0.73, 1.83, 35.36], [-7.0, 5.24, 35.04], [5.27, 6.99, 33.67], [6.73, 4.93, 33.33], [-0.83, 1.97, 32.98], [-0.15, 1.01, 31.61], [5.15, 7.16, 31.27], [6.62, 5.09, 30.91], [-1.71, 3.22, 29.57], [-0.26, 1.18, 29.21], [5.07, 7.25, 28.9], [5.7, 6.34, 27.3], [-1.83, 3.33, 27.33], [-0.39, 1.34, 26.88], [0.59, 8.15, 37.72], [-1.77, 8.76, 37.34], [-0.31, 6.69, 37.4], [0.37, 5.74, 35.73], [0.56, 8.2, 35.36], [2.01, 6.15, 35.04], [-1.17, 7.9, 33.67], [0.3, 5.84, 33.33], [0.46, 8.34, 32.98], [1.13, 7.38, 31.61], [-1.27, 8.07, 31.26], [0.18, 6.0, 30.92], [-0.42, 9.61, 29.5], [1.04, 7.51, 29.23], [-1.34, 8.22, 28.84], [-0.69, 7.26, 27.35], [-0.54, 9.77, 26.96], [1.0, 7.6, 26.9], [4.45, 5.42, 37.72], [2.09, 6.03, 37.34], [3.55, 3.96, 37.4], [4.23, 3.01, 35.73], [4.42, 5.47, 35.36], [-1.85, 8.88, 35.04], [2.7, 5.17, 33.67], [4.16, 3.11, 33.33], [4.32, 5.61, 32.98], [4.99, 4.65, 31.61], [2.57, 5.33, 31.26], [4.05, 3.27, 30.93], [3.43, 6.85, 29.56], [4.88, 4.81, 29.24], [2.46, 5.44, 28.83], [3.14, 4.52, 27.34], [3.35, 6.98, 27.29], [4.79, 4.9, 26.9], [-1.99, 6.33, 37.72], [-4.34, 6.94, 37.34], [-2.88, 4.87, 37.4], [-2.21, 3.92, 35.73], [-2.02, 6.38, 35.36], [-0.57, 4.33, 35.04], [-3.74, 6.08, 33.67], [-2.28, 4.02, 33.33], [-2.12, 6.52, 32.98], [-1.44, 5.56, 31.61], [-3.87, 6.25, 31.26], [-2.39, 4.19, 30.93], [-3.0, 7.77, 29.54], [-1.56, 5.74, 29.22], [-3.96, 6.35, 28.85], [-3.28, 5.41, 27.33], [-3.1, 7.91, 27.28], [-1.67, 5.86, 26.88], [1.88, 3.6, 37.72], [-0.48, 4.2, 37.34], [0.98, 2.14, 37.4], [1.65, 1.19, 35.73], [1.84, 3.65, 35.36], [-4.43, 7.06, 35.04], [0.12, 3.35, 33.67], [1.58, 1.29, 33.33], [1.74, 3.79, 32.98], [2.42, 2.83, 31.61], [0.02, 3.51, 31.26], [1.46, 1.44, 30.92], [0.85, 5.04, 29.51], [2.33, 2.95, 29.24], [-0.06, 3.67, 28.84], [0.59, 2.71, 27.35], [0.69, 5.2, 26.93], [2.26, 3.08, 26.94]], "relaxed_positions_A": [[3.86, 3.99, 7.08], [-3.86, 6.93, 7.08], [-1.93, 8.19, 7.24], [-1.93, 6.82, 9.06], [5.79, 4.1, 9.06], [-3.86, 5.46, 8.97], [3.86, 4.09, 10.97], [-3.86, 6.83, 10.97], [-1.93, 8.19, 10.99], [-1.93, 6.83, 12.89], [-1.93, 9.56, 12.89], [-3.86, 5.46, 12.89], [3.86, 4.1, 14.82], [-3.86, 6.83, 14.82], [-1.93, 8.19, 14.82], [-1.93, 6.83, 16.75], [5.79, 4.1, 16.75], [-3.86, 5.46, 16.75], [3.86, 4.1, 18.68], [-3.86, 6.83, 18.68], [-1.93, 8.19, 18.68], [-2.18, 6.81, 20.77], [-1.86, 9.54, 20.64], [-3.89, 5.37, 20.58], [3.83, 4.1, 22.26], [-4.13, 7.07, 23.64], [-1.94, 8.17, 22.61], [-0.83, 7.36, 24.84], [5.36, 4.09, 24.42], [-5.54, 6.05, 25.11], [0.0, 3.99, 7.08], [0.0, 1.46, 7.08], [1.93, 2.73, 7.24], [-5.79, 6.82, 9.06], [1.93, 4.1, 9.06], [0.0, 10.92, 8.97], [-0.0, 4.09, 10.97], [0.0, 1.37, 10.97], [1.93, 2.73, 10.99], [1.93, 1.37, 12.89], [1.93, 4.1, 12.89], [0.0, 0.0, 12.89], [0.0, 4.1, 14.82], [0.0, 1.37, 14.82], [1.93, 2.73, 14.82], [1.93, 1.37, 16.75], [1.93, 4.1, 16.75], [0.0, 0.0, 16.75], [0.0, 4.1, 18.68], [0.0, 1.37, 18.68], [1.93, 2.73, 18.68], [-5.62, 6.83, 20.77], [1.88, 4.11, 20.56], [-0.01, 0.05, 20.69], [0.23, 4.37, 22.7], [-0.04, 1.68, 22.3], [1.89, 2.84, 22.61], [0.83, 2.36, 24.78], [2.63, 4.21, 24.75], [-0.33, 9.62, 25.11], [0.0, 9.45, 7.08], [0.0, 6.93, 7.08], [1.93, 8.19, 7.24], [1.93, 6.82, 9.06], [-5.79, 4.1, 9.06], [0.0, 5.46, 8.97], [-0.0, 9.55, 10.97], [0.0, 6.83, 10.97], [1.93, 8.19, 10.99], [1.93, 6.83, 12.89], [1.93, 9.56, 12.89], [0.0, 5.46, 12.89], [0.0, 9.56, 14.82], [0.0, 6.83, 14.82], [1.93, 8.19, 14.82], [1.93, 6.83, 16.75], [-5.79, 4.1, 16.75], [0.0, 5.46, 16.75], [0.0, 9.56, 18.68], [0.0, 6.83, 18.68], [1.93, 8.19, 18.68], [2.0, 6.82, 20.56], [1.87, 9.59, 20.62], [0.03, 5.52, 20.63], [-0.02, 9.72, 22.82], [-0.0, 7.16, 22.16], [1.91, 8.3, 22.58], [2.12, 6.71, 24.34], [1.88, 9.36, 24.79], [0.55, 5.1, 25.0], [-3.86, 3.99, 7.08], [3.86, 6.93, 7.08], [-1.93, 2.73, 7.24], [5.79, 6.82, 9.06], [-1.93, 4.1, 9.06], [3.86, 5.46, 8.97], [-3.86, 4.09, 10.97], [3.86, 6.83, 10.97], [-1.93, 2.73, 10.99], [-1.93, 1.37, 12.89], [-1.93, 4.1, 12.89], [3.86, 5.46, 12.89], [-3.86, 4.1, 14.82], [3.86, 6.83, 14.82], [-1.93, 2.73, 14.82], [5.79, 6.83, 16.75], [-1.93, 4.1, 16.75], [3.86, 5.46, 16.75], [-3.86, 4.1, 18.68], [3.86, 6.83, 18.68], [-1.93, 2.73, 18.68], [5.79, 6.78, 20.5], [-1.86, 4.15, 20.65], [3.89, 5.49, 20.46], [-3.91, 4.21, 22.53], [3.97, 7.06, 22.3], [-1.84, 3.02, 22.68], [5.41, 6.94, 24.73], [-1.7, 4.44, 24.59], [3.95, 5.61, 23.82], [-4.57, 4.52, 37.76], [-6.92, 5.13, 37.38], [2.26, 8.52, 37.44], [2.94, 7.57, 35.76], [-4.6, 4.57, 35.4], [-3.15, 2.52, 35.08], [1.4, 9.73, 33.7], [2.86, 7.67, 33.37], [-4.7, 4.71, 33.02], [-4.02, 3.75, 31.65], [1.28, 9.87, 31.31], [2.76, 7.82, 30.99], [-5.6, 5.94, 29.55], [-4.14, 3.89, 29.31], [1.18, 10.04, 28.86], [1.9, 9.04, 27.41], [-5.62, 6.07, 27.0], [-4.17, 3.95, 26.95], [-0.7, 1.79, 37.76], [-3.06, 2.4, 37.38], [6.12, 5.79, 37.44], [6.8, 4.84, 35.76], [-0.74, 1.84, 35.4], [-7.01, 5.25, 35.08], [5.27, 7.0, 33.7], [6.73, 4.94, 33.37], [-0.84, 1.98, 33.02], [-0.16, 1.02, 31.65], [5.15, 7.14, 31.33], [6.62, 5.08, 30.97], [-1.72, 3.22, 29.61], [-0.26, 1.15, 29.27], [5.06, 7.26, 28.95], [5.71, 6.32, 27.35], [-1.86, 3.33, 27.37], [-0.41, 1.33, 26.89], [0.58, 8.16, 37.76], [-1.77, 8.77, 37.38], [-0.32, 6.7, 37.44], [0.36, 5.75, 35.76], [0.55, 8.21, 35.4], [2.0, 6.16, 35.08], [-1.17, 7.91, 33.7], [0.29, 5.85, 33.37], [0.45, 8.35, 33.02], [1.13, 7.39, 31.65], [-1.29, 8.06, 31.31], [0.18, 5.99, 30.97], [-0.43, 9.59, 29.54], [1.05, 7.48, 29.29], [-1.35, 8.21, 28.88], [-0.68, 7.23, 27.41], [-0.54, 9.8, 27.0], [0.99, 7.61, 26.95], [4.45, 5.43, 37.76], [2.09, 6.04, 37.38], [3.55, 3.97, 37.44], [4.22, 3.02, 35.76], [4.41, 5.48, 35.4], [-1.86, 8.89, 35.08], [2.69, 5.18, 33.7], [4.15, 3.12, 33.37], [4.31, 5.62, 33.02], [4.99, 4.66, 31.65], [2.57, 5.32, 31.31], [4.06, 3.26, 30.98], [3.42, 6.84, 29.62], [4.88, 4.81, 29.29], [2.46, 5.43, 28.9], [3.14, 4.51, 27.37], [3.34, 6.96, 27.36], [4.78, 4.91, 26.93], [-1.99, 6.34, 37.76], [-4.35, 6.95, 37.38], [-2.89, 4.88, 37.44], [-2.21, 3.93, 35.76], [-2.02, 6.39, 35.4], [-0.57, 4.34, 35.08], [-3.74, 6.09, 33.7], [-2.28, 4.03, 33.37], [-2.12, 6.53, 33.02], [-1.45, 5.57, 31.65], [-3.87, 6.27, 31.32], [-2.39, 4.19, 30.98], [-3.0, 7.77, 29.57], [-1.55, 5.71, 29.27], [-3.97, 6.35, 28.9], [-3.29, 5.4, 27.4], [-3.11, 7.89, 27.31], [-1.7, 5.86, 26.89], [1.87, 3.61, 37.76], [-0.49, 4.22, 37.38], [0.97, 2.15, 37.44], [1.65, 1.2, 35.76], [1.84, 3.66, 35.4], [-4.43, 7.07, 35.08], [0.12, 3.36, 33.7], [1.58, 1.3, 33.37], [1.74, 3.8, 33.02], [2.42, 2.84, 31.65], [-0.0, 3.5, 31.31], [1.47, 1.43, 30.97], [0.84, 5.03, 29.55], [2.31, 2.95, 29.3], [-0.08, 3.66, 28.89], [0.59, 2.68, 27.41], [0.7, 5.19, 27.02], [2.24, 3.09, 26.97]], "largest_force_eV_per_A": 0.034}, "notes_on_the_results": {"warnings": ["The joined cell has rearranged, moving an atom of O in Na₂O by 1.9 Å, and another search could end elsewhere.", "The crystals have begun to react or mix, and the values include that. These atoms have lost at least half of their shortest bonds to their own crystal, and are bonded to the other: 1 O of Na₂O (from Na to Ta)."]}, "run_times": ["structure search with the learned potential PET-MAD and D3 (228 atoms): 611 s on 16 vCPUs (Intel Xeon).", "r²SCAN+rVV10 potentials and edges of a bulk crystal in our DFT code (3 atoms): 9 s on 16 vCPUs (AMD EPYC).", "HSE06 band edges of a bulk crystal in our DFT code (3 atoms): 6 s on 16 vCPUs (Intel Xeon).", "r²SCAN+rVV10 relaxation of a slab in our DFT code, 3 runs (108 to 228 atoms): 59 to 395 s each on 16 vCPUs (AMD EPYC).", "r²SCAN+rVV10 single point of a slab in our DFT code (228 atoms): 276 s on 60 vCPUs (Intel Xeon).", "r²SCAN+rVV10 single point of a slab in our DFT code, 2 runs (108 to 120 atoms): 77 to 103 s each on 16 vCPUs (AMD EPYC, Intel Xeon)."]}